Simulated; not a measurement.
{"property": "how strain changes a point defect's energies", "host": "β-Si3N4", "formula": "Si3N4", "defect": "Pd on a site of Si", "symbol": "Pd_Si", "method": "Plane-wave PAW DFT, in a supercell of 168 sites with one k-point away from Γ, Gaussian smearing of 0.01 eV and no symmetry, at 0 K and without vibrations, dispersion or spin–orbit coupling. Each charge starts from its own lowest site, structure and spin, which a search of many sites, rebonded shapes and random moves had found in r²SCAN and HSE06, without strain. HSE06 relaxed the atoms to 0.005 eV/Å without strain, and to 0.01 at each strain of the series. DD-r²SCAN and r²SCAN each moved the atoms again, without strain. Each method has its own lattice and elastic constants, and its cutoff's middle is 510 eV in HSE06, 570 eV in DD-r²SCAN and 570 eV in r²SCAN. DD-r²SCAN is a dielectric-dependent global hybrid on r²SCAN, whose 24.8% of exact exchange is the inverse of r²SCAN's optical permittivity. Each relaxed cell was searched for lower electronic states, with an open shell's net spin held. A strained one starts from the unstrained structure and magnetic order, so another form may come lower under strain. Dipoles come from the stress less the perfect supercell's, averaged over the defect's own symmetry. Charged formation energies have Kumagai and Oba's correction, with r²SCAN's static permittivity and its slope in the strain. Their dipoles take the band edge's own slope, in place of the program's estimated offset.", "known_error": "Against measurements, and as a share of their mean size, HSE06 missed the volumes of 12 dopants in Si, Ge, GaAs and diamond by 20% on average, the pressure shifts of 16 levels in Si, Ge, GaAs and InP by 19%, and the traceless dipoles of 6 defects in Si and diamond by 26%, with every clear sign right. Most of those levels' shifts are largely the band's own. No other host was checked, and so no oxide or nitride.", "definitions": "Strain and stress are positive in tension. The conventional cell's a lies along x and its b in the plane of x and y, and tensors are listed as xx, yy, zz, yz, xz and xy. The elastic dipole is minus the formation energy's slope in the strain, with the atoms' chemical potentials fixed. The relaxation volume is that energy's slope in the pressure, where 1 Å³ is 6.24 meV/GPa. It's the crystal's change of volume at a fixed number of sites. An atom's listed neighbours are only its nearest, and may leave out bonds that are over about a tenth longer. A charged defect's values depend on where its electrons go, and have the Fermi level tied to the valence band's top unless they name the conduction band. Where a strain splits either edge, dipoles and slopes take its mean, while the series takes the highest valence state and the lowest conduction one. Under biaxial strain the crystal is a film on the named plane with a free face, and under uniaxial stress a bar along the named direction with free sides, both by linear elasticity. Slopes are for the printed orientation under each equivalent plane or direction. The series takes at each sign the one that lowers the energy most, as if the defect could turn. Each charge is oriented and turned by itself, so the difference of two charges' printed slopes needn't be a level's. The values hold only for the printed form and its copies under the host's symmetry. Any form on an unlike site or along an unlike bond wasn't strained, though it can lie close in energy and have slopes of the other sign.", "notes": ["At the charge 0: Another spin lay close in the search, so the spin is uncertain.", "At the charge -1: Another spin lay close in the search, so the spin is uncertain.", "By the search it can also take the charge -4, -3 and +1, at which it wasn't strained.", "All the methods share a supercell and k-point that needn't have the host's symmetry. Where an unpaired electron has nearly equal orbitals to choose from, that can pick one or turn the dipole."], "host_crystal": {"space_group": "P6_3/m", "a_b_c_Å": {"HSE06": [7.598, 7.598, 2.903], "DD-r²SCAN": [7.566, 7.566, 2.892], "r²SCAN": [7.605, 7.605, 2.906]}, "volume_per_atom_Å3": {"HSE06": 10.36, "DD-r²SCAN": 10.24, "r²SCAN": 10.4}, "bulk_modulus_GPa": {"HSE06": 257, "DD-r²SCAN": 269, "r²SCAN": 254}, "elastic_constants_in_HSE06_GPa": {"C11": 439, "C12": 199, "C13": 116, "C33": 571, "C44": 109, "C66": 120}, "band_gap_eV": {"HSE06": 5.78, "DD-r²SCAN": 7.01, "r²SCAN": 4.99}, "gap_under_pressure_meV_per_GPa": {"HSE06": 13.8, "DD-r²SCAN": 14.1, "r²SCAN": 14.4}, "dipole_to_add_per_unit_charge_for_the_conduction_band_in_HSE06_eV": [-4.3, -4.3, 21.1, 0.0, 0.0, 0.0]}, "states": [{"charge": 0, "net_spin_μB": 2, "structure_in_HSE06": {"point_group_within_0.04_Å": "1", "in_words": "One Pd has 4 N at 1.88 to 2.05 Å, and lies 0.26 Å from a site of Si, which in the perfect crystal has 4 neighbours at a mean 1.73 Å. The host's other largest moves are N by 0.36 Å and N by 0.31 Å. The largest moments, in μB, are 0.83 on Pd, 0.27 on N, 0.27 on N and 0.16 on N.", "nearest_atoms_Å": ["Pd 0.00 0.00 0.00", "N 1.34 -1.29 0.24", "N -0.48 1.05 -1.57", "N -1.59 -1.17 0.09", "N -0.28 1.01 1.75"]}, "Bader_charges_and_volumes_in_HSE06": "Pd +1.07 e and 13.4 Å³; the perfect host's N -2.39 e and 15.7 Å³; the perfect host's Si +3.19 e and 3.2 Å³", "elastic_dipole_eV": {"HSE06": [6.9, 14.9, 15.4, -1.3, 3.2, -4.8], "DD-r²SCAN": [7.2, 15.5, 16.1, -1.3, 3.2, -5.2], "r²SCAN": [8.1, 16.0, 15.5, -1.4, 3.5, -4.6]}, "relaxation_volume_Å3": {"HSE06": 7.7, "DD-r²SCAN": 7.6, "r²SCAN": 8.3}, "slopes_of_the_formation_energy": {"meV_per_%_of_biaxial_strain": {"(0 0 1)": {"HSE06": -155, "DD-r²SCAN": -162, "r²SCAN": -179}}, "meV_per_%_of_strain_under_uniaxial_stress": {"[1 0 0]": {"HSE06": 12, "DD-r²SCAN": 12, "r²SCAN": 4}, "[1 1 0]": {"HSE06": -13, "DD-r²SCAN": -12, "r²SCAN": -23}, "[0 1 0]": {"HSE06": -133, "DD-r²SCAN": -140, "r²SCAN": -137}}}}, {"charge": -1, "net_spin_μB": 3, "structure_in_HSE06": {"point_group_within_0.04_Å": "m", "in_words": "One Pd has 4 N at 1.95 to 2.02 Å, and lies 0.15 Å from a site of Si, which in the perfect crystal has 4 neighbours at a mean 1.73 Å. The largest moments, in μB, are 1.53 on Pd, 0.32 on N, 0.23 on N and 0.22 on N.", "nearest_atoms_Å": ["Pd 0.00 0.00 0.00", "N 0.36 1.92 0.00", "N -0.80 -0.71 -1.70", "N -0.80 -0.71 1.70", "N 1.84 -0.84 0.00"]}, "Bader_charges_and_volumes_in_HSE06": "Pd +1.00 e and 14.2 Å³", "elastic_dipole_eV": {"HSE06": [17.4, 17.8, 21.4, 0.0, 0.0, 3.5], "DD-r²SCAN": [18.0, 18.7, 22.4, 0.0, 0.0, 3.7], "r²SCAN": [17.5, 18.3, 21.6, 0.0, 0.0, 3.8]}, "relaxation_volume_Å3": {"HSE06": 11.7, "DD-r²SCAN": 11.7, "r²SCAN": 12.0}, "relaxation_volume_with_the_Fermi_level_at_the_conduction_band_Å3": {"HSE06": 9.5, "DD-r²SCAN": 9.4, "r²SCAN": 9.7}, "slopes_of_the_formation_energy": {"meV_per_%_of_biaxial_strain": {"(0 0 1)": {"HSE06": -265, "DD-r²SCAN": -276, "r²SCAN": -273}}, "meV_per_%_of_strain_under_uniaxial_stress": {"[1 0 0]": {"HSE06": -73, "DD-r²SCAN": -75, "r²SCAN": -73}, "[1 1 0]": {"HSE06": -121, "DD-r²SCAN": -127, "r²SCAN": -128}, "[0 1 0]": {"HSE06": -35, "DD-r²SCAN": -37, "r²SCAN": -35}}}}, {"charge": -2, "net_spin_μB": 2, "structure_in_HSE06": {"point_group_within_0.04_Å": "m", "in_words": "One Pd has 4 N at 2.03 to 2.06 Å, and lies 0.21 Å from a site of Si, which in the perfect crystal has 4 neighbours at a mean 1.73 Å. The host's other largest moves are N by 0.41 Å and N by 0.41 Å. The largest moments, in μB, are 1.23 on Pd, 0.16 on N and 0.15 on N.", "nearest_atoms_Å": ["Pd 0.00 0.00 0.00", "N -0.01 0.93 -1.81", "N -0.01 0.92 1.81", "N -1.54 -1.34 0.00", "N 1.53 -1.38 0.00"]}, "Bader_charges_and_volumes_in_HSE06": "Pd +0.80 e and 15.3 Å³", "elastic_dipole_eV": {"HSE06": [14.1, 22.4, 29.5, 0.0, 0.0, -0.9], "DD-r²SCAN": [14.6, 23.5, 31.2, 0.0, 0.0, -1.0], "r²SCAN": [14.0, 22.7, 29.6, 0.0, 0.0, -1.1]}, "relaxation_volume_Å3": {"HSE06": 13.6, "DD-r²SCAN": 13.6, "r²SCAN": 13.8}, "relaxation_volume_with_the_Fermi_level_at_the_conduction_band_Å3": {"HSE06": 9.1, "DD-r²SCAN": 9.1, "r²SCAN": 9.2}, "slopes_of_the_formation_energy": {"meV_per_%_of_biaxial_strain": {"(0 0 1)": {"HSE06": -245, "DD-r²SCAN": -255, "r²SCAN": -250}}, "meV_per_%_of_strain_under_uniaxial_stress": {"[1 0 0]": {"HSE06": -12, "DD-r²SCAN": -10, "r²SCAN": -10}, "[1 1 0]": {"HSE06": -89, "DD-r²SCAN": -93, "r²SCAN": -90}, "[0 1 0]": {"HSE06": -111, "DD-r²SCAN": -117, "r²SCAN": -116}}}}], "levels": [{"transition": "(0/-1)", "above_the_valence_band_eV": {"HSE06": 1.46, "DD-r²SCAN": 1.82, "r²SCAN": 1.07}, "growth_of_its_distance_from_the_valence_band_meV_per_GPa": {"HSE06": 25, "DD-r²SCAN": 25, "r²SCAN": 23}, "growth_of_its_distance_from_the_conduction_band_meV_per_GPa": {"HSE06": -12, "DD-r²SCAN": -11, "r²SCAN": -9}}, {"transition": "(-1/-2)", "above_the_valence_band_eV": {"HSE06": 2.68, "DD-r²SCAN": 3.21, "r²SCAN": 2.25}, "growth_of_its_distance_from_the_valence_band_meV_per_GPa": {"HSE06": 11, "DD-r²SCAN": 12, "r²SCAN": 11}, "growth_of_its_distance_from_the_conduction_band_meV_per_GPa": {"HSE06": 2, "DD-r²SCAN": 2, "r²SCAN": 3}}], "agreement_of_the_methods": "Each of the defect's volumes and slopes has 3 methods. Of the 20 that aren't close to zero, they agree on every sign, and their range is a median 6% of the largest size. They agree on the order of the charges' volumes.", "series_in_HSE06": {"hydrostatic_pressure": {"volume_change_%": [-1.5, 0.0, 1.5], "pressure_GPa": [3.96, 0.0, -3.74], "band_gap_eV": [5.837, 5.784, 5.731], "charge_0": {"change_in_formation_energy_meV": [180, 0, -188], "mean_distance_from_Pd_to_its_4_nearest_N_Å": [1.957, 1.962, 1.968]}, "charge_-1": {"change_in_formation_energy_meV": [283, 0, -281], "mean_distance_from_Pd_to_its_4_nearest_N_Å": [1.987, 1.995, 2.004]}, "charge_-2": {"change_in_formation_energy_meV": [326, 0, -326], "mean_distance_from_Pd_to_its_4_nearest_N_Å": [2.033, 2.043, 2.053]}, "(0/-1)_above_the_valence_band_eV": [1.558, 1.456, 1.363], "(-1/-2)_above_the_valence_band_eV": [2.72, 2.677, 2.632]}, "biaxial_strain_on_(0 0 1)": {"strain_%": [-2.0, -1.0, 0.0, 1.0, 2.0], "stress_GPa": [-12.24, -6.02, 0.0, 5.8, 11.34], "volume_change_per_unit_strain": 1.59, "band_gap_eV": [5.433, 5.61, 5.784, 5.918, 5.763], "rise_of_the_valence_top_beyond_its_mean_slope_meV": [2, 1, 0, 1, 4], "charge_0": {"change_in_formation_energy_meV": [218, 132, 0, -175, -383], "mean_distance_from_Pd_to_its_4_nearest_N_Å": [1.952, 1.958, 1.962, 1.968, 1.975]}, "charge_-1": {"change_in_formation_energy_meV": [488, 255, 0, -274, -565], "mean_distance_from_Pd_to_its_4_nearest_N_Å": [1.981, 1.988, 1.995, 2.004, 2.013]}, "charge_-2": {"change_in_formation_energy_meV": [444, 234, 0, -259, -546], "mean_distance_from_Pd_to_its_4_nearest_N_Å": [2.025, 2.034, 2.043, 2.052, 2.063]}, "(0/-1)_above_the_valence_band_eV": [1.726, 1.579, 1.456, 1.357, 1.274], "(-1/-2)_above_the_valence_band_eV": [2.633, 2.656, 2.677, 2.692, 2.696]}, "uniaxial_stress_along_[1 0 0]_unless_another_is_named": {"strain_%": [-1.0, 0.0, 1.0], "stress_GPa": [-3.38, 0.0, 3.43], "volume_change_per_unit_strain": 0.46, "band_gap_eV": [5.732, 5.784, 5.831], "charge_0": {"direction": ["[1 0 0]", null, "[0 1 0]"], "change_in_formation_energy_meV": [-17, 0, -138], "mean_distance_from_Pd_to_its_4_nearest_N_Å": [1.962, 1.962, 1.969]}, "charge_-1": {"direction": ["[0 1 0]", null, "[1 1 0]"], "change_in_formation_energy_meV": [24, 0, -124], "mean_distance_from_Pd_to_its_4_nearest_N_Å": [1.995, 1.995, 2.0]}, "charge_-2": {"direction": ["[1 0 0]", null, "[0 1 0]"], "change_in_formation_energy_meV": [-0.0, 0, -117], "mean_distance_from_Pd_to_its_4_nearest_N_Å": [2.043, 2.043, 2.048]}, "(0/-1)_above_the_valence_band_eV": [1.497, 1.456, 1.469], "(-1/-2)_above_the_valence_band_eV": [2.652, 2.677, 2.684]}}, "run_times": ["HSE06 relaxation and search for lower states of the perfect supercell, in the DFT code (168 atoms): 25 s on one H200.", "HSE06 relaxation and search for lower states, in the DFT code, 3 runs (168 atoms): 27 to 54 s each on one H100.", "HSE06 relaxations and searches for lower states under strain of the perfect supercell, in the DFT code, 4 runs (168 atoms): 36 to 72 s each on one H200.", "HSE06 relaxations and searches for lower states under strain, in the DFT code, 3 runs (168 atoms): 157 to 259 s each on one H100.", "HSE06 relaxations and searches for lower states under strain of the perfect supercell, in the DFT code (168 atoms): 38 s on one H100.", "DD-r²SCAN relaxation and search for lower states of the perfect supercell, in the DFT code (168 atoms): 33 s on one H100.", "DD-r²SCAN relaxation and search for lower states, in the DFT code, 3 runs (168 atoms): 50 to 63 s each on one H100.", "r²SCAN relaxation and search for lower states of the perfect supercell, in the DFT code (168 atoms): 95 s on 8 vCPUs (AMD EPYC).", "r²SCAN relaxation and search for lower states, in the DFT code, 3 runs (168 atoms): 185 to 795 s each on 8 vCPUs (AMD EPYC, Intel Xeon)."]}